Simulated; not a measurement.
{"material": "P4₁2₁2 SiO₂(101) on Fm-3m Mg₂Sn(111)", "family": "junctions of semiconductors and insulators", "design": {"substrate": "Mg2Sn", "film": "SiO2 P4_12_12", "fit": 1}, "method": "One abrupt interface between two stoichiometric slabs in vacuum, at 0 K, with the film strained to the substrate. Indices are on the axes of each space group's standard setting. Each crystal was relaxed beforehand in r²SCAN+rVV10 in VASP. The learned potential PET-MAD ranked its faces and endings, and with D3 chose the arrangement, and but for magnetic metals and some other magnets set the film's thinning and inner displacements and each slab's far face, which DFT holds as they are. r²SCAN+rVV10 in our DFT code (PAW, 480 eV, dipole correction) relaxed up to 6 Å on each side of the interface, and the same atoms of each slab alone, for up to three pairs of endings. The values are those of the pair with the highest work of separation less the cost of its two cuts, which is the potential's less what the bare slabs gain in DFT. Band edges are those of the unstrained bulk crystals in HSE06, plus any spin–orbit shift from r²SCAN in VASP, lined up by the atoms' potentials in each slab's middle, and followed to the interface along any field there.", "check_against_measurements": {"summary": "The valence offsets were compared with published measurements on 103 pairs, whatever face was measured, and the conduction offsets on 40, many of them derived from measured gaps. They were 0.91 and 0.93 eV off (root mean square). Half of the valence offsets were within 0.38 eV, but 19 missed by over 1 eV, and the worst by 3.9 eV. Sorted afterwards, those with a face that is said to be made neutral by a partly filled plane, or with a warning of a field, did no better than predicting no change, and those with a gap of over 6 eV were about 1.2 eV off. The work and the dipole are unchecked. About a fifth of the library was added after this comparison: most of its magnets, ordered alloys and semimetals, every crystal of over 24 atoms, and those with Pr, Nd or a noble gas.", "properties": {"valence offset": {"bar": "missed, with a mean error in a change of 0.92 eV, against a bar of 0.35 and 1.76 for predicting no change", "least_change_taken_as_resolved": "0.95 eV"}, "conduction offset": {"bar": "missed, with a mean error in a change of 0.70 eV, against a bar of 0.35 and 1.42 for predicting no change", "least_change_taken_as_resolved": "0.95 eV"}}}, "known_limit": "Our DFT code often warns that a k-mesh, which is shifted off Γ, lacks the crystal's symmetry. For 107 bulk crystals with that warning, the HSE06 gaps were within 0.1 eV of VASP's. Its effect on the slabs is untested.", "warnings": ["Nothing tests how far the two crystals would react in time, or whether this interface could be grown. Other faces, endings or oxygen contents can give very different values."], "caution": "Some of these results are doubtful; see the notes after them.", "substrate": {"formula": "Mg2Sn", "space_group": "Fm-3m", "lattice_lengths_A": [6.737, 6.737, 6.737], "face": "(111)", "cells_in_the_ending": 1, "outer_planes_before_relaxing": "Mg, Sn at 1.0 Å, Mg at 1.9 Å", "on_the_relaxed_bare_face": "each element's outermost atom lies at a depth of 0.0 Å for Mg and 0.6 Å for Sn", "hse06_gap_eV": 0.04, "r2scan_rvv10_gap_without_spin_orbit_coupling_eV": 0.2, "spin_orbit_coupling_included": true, "bare_ionisation_energy_eV": 3.21, "bare_electron_affinity_eV": 3.17}, "film": {"formula": "SiO2", "space_group": "P4_12_12", "lattice_lengths_A": [4.954, 4.954, 6.855], "face": "(101)", "cells_in_the_ending": 1, "outer_planes_before_relaxing": "O, SiO at 1.5 Å, SiO₂ at 2.0 Å, SiO₂ at 2.5 Å", "on_the_relaxed_bare_face": "each element's outermost atom lies at a depth of 0.0 Å for O and 1.0 Å for Si", "note": "The lattice lengths are the unstrained crystal's, and the bare levels the strained film's.", "hse06_gap_eV": 7.56, "r2scan_rvv10_gap_without_spin_orbit_coupling_eV": 6.27, "spin_orbit_coupling_included": false, "bare_ionisation_energy_eV": 11.08, "bare_electron_affinity_eV": 3.52}, "fit": "1 cell of SiO₂(101) on 2 of Mg₂Sn(111), with [010] along [10-1], in 39.3 Å² and 96 atoms; the film is strained by −2.4% and −3.8% in the plane and −0.5% along its normal", "values": {"valence_offset_eV": -6.03, "conduction_offset_eV": 1.49, "work_of_separation_J_per_m2": 1.86, "shortest_distance_across_A": 2.02, "interface_dipole_eV": 1.84, "alignment": "straddling (type I), with the lower conduction edge in Mg₂Sn and the higher valence edge in Mg₂Sn"}, "standard_errors": {}, "definitions": {"valence_offset_eV": "The film's valence edge less the substrate's.", "conduction_offset_eV": "The film's conduction edge less the substrate's.", "work_of_separation_J_per_m2": "The energy to part the interface into two relaxed slabs, with the film still strained.", "shortest_distance_across_A": "The shortest distance between an atom of the substrate and one of the film.", "interface_dipole_eV": "How far joining raises the film's levels against the substrate's, from where a common vacuum level puts them."}, "search": ["the learned potential PET-MAD, with D3's dispersion, relaxed 32 placings, and has a work of separation of 2.00 J/m² for this one", "Mg₂Sn ends, before relaxing and in one cell of its face, in Mg, Sn at 1.0 Å, Mg at 1.9 Å", "SiO₂ ends, before relaxing and in one cell of its face, in O, SiO at 1.5 Å, SiO₂ at 2.0 Å, SiO₂ at 2.5 Å", "SiO₂ is chiral, and the search may have laid it in either hand"], "other_endings": [], "bonding": "shortest distance across 2.02 Å (O–Mg, the film's atom first); contacts within 1.17 times their covalent radii and 0.7 Å of both atoms' shortest: O–Mg 7.6 per nm² at 2.02–2.30 Å, Si–Sn 2.5 per nm² at 2.66 Å", "structure": {"cell_A": [[4.764, 0.0, 0.0], [0.0, 8.252, 0.0], [0.0, 0.0, 56.0]], "symbols": "Mg Sn Mg Mg Sn Mg Mg Sn Mg Mg Sn Mg Mg Sn Mg Mg Sn Mg Mg Sn Mg Mg Sn Mg Mg Sn Mg Mg Sn Mg Mg Sn Mg Mg Sn Mg O Si O O Si O O Si O O Si O O Si O O Si O O Si O O Si O O Si O O Si O O Si O O Si O O Si O O Si O O Si O O Si O O Si O O Si O O Si O O Si O", "substrate_atoms": 36, "positions_from_the_learned_potential_A": [[0.0, 8.25, 7.04], [2.38, 1.37, 7.69], [0.0, 2.75, 8.78], [2.39, 1.37, 10.66], [0.0, 2.75, 11.67], [0.0, 0.0, 12.64], [0.0, 2.75, 14.59], [0.0, 0.0, 15.56], [2.38, 1.38, 16.53], [0.0, 0.0, 18.48], [2.38, 1.38, 19.45], [0.0, 2.75, 20.42], [2.38, 1.38, 22.37], [0.0, 2.75, 23.34], [0.0, 0.04, 24.24], [4.54, 2.86, 27.55], [4.71, 0.15, 26.98], [2.32, 1.16, 28.54], [2.38, 4.13, 7.04], [4.76, 5.5, 7.69], [2.38, 6.87, 8.78], [0.0, 5.5, 10.66], [2.38, 6.88, 11.67], [2.38, 4.13, 12.64], [2.38, 6.88, 14.59], [2.38, 4.13, 15.56], [4.76, 5.5, 16.53], [2.38, 4.13, 18.48], [0.0, 5.5, 19.45], [2.38, 6.88, 20.42], [0.0, 5.5, 22.37], [2.38, 6.88, 23.34], [2.37, 4.08, 24.25], [2.26, 6.97, 26.28], [2.13, 4.41, 27.89], [4.58, 6.0, 28.35], [2.15, 6.15, 48.96], [2.39, 7.17, 47.84], [1.97, 0.55, 47.97], [3.96, 7.34, 47.34], [3.95, 3.5, 47.07], [2.44, 3.13, 47.18], [0.1, 2.24, 47.21], [1.63, 1.69, 46.95], [1.6, 6.73, 46.41], [4.49, 4.85, 46.55], [0.03, 6.49, 46.3], [1.81, 1.3, 45.39], [4.26, 6.78, 44.82], [2.04, 1.81, 43.87], [1.65, 3.38, 43.9], [3.59, 1.66, 43.45], [3.79, 6.3, 43.38], [2.23, 5.88, 43.32], [4.62, 5.0, 42.9], [1.4, 4.58, 42.85], [1.21, 0.98, 42.77], [4.03, 7.51, 42.35], [4.43, 0.82, 42.36], [1.8, 4.08, 41.36], [4.18, 1.38, 40.87], [2.04, 4.65, 39.87], [1.64, 6.2, 39.88], [3.59, 4.49, 39.46], [3.79, 0.88, 39.38], [2.23, 0.46, 39.33], [4.62, 7.84, 38.91], [1.4, 7.41, 38.85], [1.21, 3.81, 38.78], [4.03, 2.09, 38.35], [4.43, 3.65, 38.36], [1.8, 6.91, 37.37], [4.18, 4.22, 36.87], [2.04, 7.48, 35.88], [1.64, 0.78, 35.89], [3.59, 7.32, 35.46], [3.79, 3.71, 35.39], [2.23, 3.29, 35.34], [4.62, 2.41, 34.91], [1.4, 1.99, 34.86], [1.21, 6.64, 34.79], [4.01, 4.91, 34.34], [4.43, 6.46, 34.39], [1.71, 1.61, 33.31], [4.33, 6.98, 32.85], [2.17, 2.22, 31.91], [1.73, 3.74, 31.62], [3.77, 1.98, 31.85], [3.94, 6.65, 31.35], [2.43, 6.17, 31.19], [0.08, 5.56, 30.49], [1.64, 4.92, 30.48], [1.39, 1.36, 30.71], [4.08, 8.01, 30.48], [4.51, 1.31, 30.57], [3.94, 2.07, 29.3]], "relaxed_positions_A": [[0.0, 8.25, 7.04], [2.38, 1.37, 7.69], [0.0, 2.75, 8.78], [2.39, 1.37, 10.66], [0.0, 2.75, 11.67], [0.0, 0.0, 12.64], [0.0, 2.75, 14.59], [0.0, 0.0, 15.56], [2.38, 1.38, 16.53], [0.0, 0.0, 18.48], [2.38, 1.38, 19.45], [0.0, 2.75, 20.42], [2.38, 1.38, 22.37], [0.0, 2.75, 23.34], [0.01, 0.03, 24.2], [4.55, 2.9, 27.61], [4.75, 0.18, 26.96], [2.35, 1.19, 28.37], [2.38, 4.13, 7.04], [4.76, 5.5, 7.69], [2.38, 6.87, 8.78], [0.0, 5.5, 10.66], [2.38, 6.88, 11.67], [2.38, 4.13, 12.64], [2.38, 6.88, 14.59], [2.38, 4.13, 15.56], [4.76, 5.5, 16.53], [2.38, 4.13, 18.48], [0.0, 5.5, 19.45], [2.38, 6.88, 20.42], [0.0, 5.5, 22.37], [2.38, 6.88, 23.34], [2.38, 4.09, 24.15], [2.31, 6.99, 26.26], [2.12, 4.44, 27.99], [4.54, 6.04, 28.37], [2.12, 6.19, 49.0], [2.36, 7.21, 47.88], [1.95, 0.59, 48.02], [3.94, 7.39, 47.39], [3.93, 3.54, 47.11], [2.41, 3.17, 47.23], [0.07, 2.28, 47.26], [1.6, 1.73, 46.99], [1.57, 6.77, 46.45], [4.46, 4.89, 46.6], [0.01, 6.53, 46.35], [1.78, 1.34, 45.44], [4.24, 6.82, 44.86], [2.01, 1.85, 43.92], [1.62, 3.42, 43.94], [3.56, 1.7, 43.49], [3.76, 6.34, 43.42], [2.21, 5.92, 43.37], [4.59, 5.05, 42.94], [1.38, 4.62, 42.89], [1.18, 1.02, 42.82], [4.0, 7.55, 42.39], [4.4, 0.86, 42.4], [1.78, 4.12, 41.41], [4.16, 1.43, 40.91], [2.02, 4.69, 39.92], [1.62, 6.24, 39.93], [3.56, 4.53, 39.5], [3.76, 0.92, 39.43], [2.21, 0.5, 39.37], [4.59, 7.88, 38.95], [1.38, 7.45, 38.9], [1.18, 3.85, 38.82], [4.0, 2.13, 38.4], [4.4, 3.69, 38.41], [1.78, 6.95, 37.42], [4.16, 4.26, 36.92], [2.02, 7.52, 35.93], [1.62, 0.82, 35.93], [3.56, 7.36, 35.51], [3.76, 3.75, 35.43], [2.21, 3.33, 35.38], [4.59, 2.46, 34.96], [1.38, 2.03, 34.9], [1.18, 6.68, 34.83], [3.99, 4.96, 34.4], [4.41, 6.51, 34.41], [1.7, 1.62, 33.38], [4.28, 7.03, 32.9], [2.14, 2.21, 31.95], [1.72, 3.75, 31.73], [3.73, 1.94, 31.89], [3.9, 6.66, 31.38], [2.38, 6.18, 31.28], [0.04, 5.53, 30.59], [1.62, 4.92, 30.55], [1.34, 1.37, 30.77], [4.07, 7.99, 30.48], [4.47, 1.31, 30.58], [3.89, 2.08, 29.33]], "largest_force_eV_per_A": 0.049}, "notes_on_the_results": {"warnings": ["r²SCAN all but closes Mg₂Sn's gap, so its edges are less sure.", "Alone, the slab of SiO₂ has states deep in its gap, as a face that isn't fully reconstructed does. Its bare levels, the dipole and the work may therefore be far from a real surface's, and so may the line-up where the crystals hardly bond.", "The joined cell has rearranged, moving an atom of Mg in Mg₂Sn by 1.4 Å, and another search could end elsewhere."]}, "run_times": ["structure search with the learned potential PET-MAD and D3 (96 atoms): 355 s on 16 vCPUs (AMD EPYC).", "r²SCAN+rVV10 potentials and edges of a bulk crystal in our DFT code, 2 runs (3 to 12 atoms): 4 s each on 16 vCPUs (AMD EPYC).", "HSE06 band edges of a bulk crystal in our DFT code, 2 runs (3 to 12 atoms): 6 to 8 s each on 16 vCPUs (AMD EPYC).", "r²SCAN+rVV10 relaxation of a slab in our DFT code, 3 runs (36 to 96 atoms): 28 to 583 s each on 16 vCPUs (Intel Xeon).", "r²SCAN+rVV10 single point of a slab in our DFT code, 3 runs (36 to 96 atoms): 39 to 376 s each on 16 vCPUs (Intel Xeon)."]}